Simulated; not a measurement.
{"material": "F-43m GaSb(110) on R3m GeTe(11-20)", "family": "junctions of semiconductors and insulators", "design": {"substrate": "GeTe", "film": "GaSb", "fit": 1}, "method": "One abrupt interface between two stoichiometric slabs in vacuum, at 0 K, with the film strained to the substrate. Indices are on the axes of each space group's standard setting. Each crystal was relaxed beforehand in r²SCAN+rVV10 in VASP. The learned potential PET-MAD ranked its faces and endings, and with D3 chose the arrangement, and but for magnetic metals and some other magnets set the film's thinning and inner displacements and each slab's far face, which DFT holds as they are. r²SCAN+rVV10 in our DFT code (PAW, 480 eV, dipole correction) relaxed up to 6 Å on each side of the interface, and the same atoms of each slab alone, for up to three pairs of endings. The values are those of the pair with the highest work of separation less the cost of its two cuts, which is the potential's less what the bare slabs gain in DFT. Band edges are those of the unstrained bulk crystals in HSE06, plus any spin–orbit shift, lined up by the atoms' potentials in each slab's middle, and followed to the interface along any field there. The spin–orbit shifts of GeTe are HSE06's own, on that build. They're how far the whole zone's edges move, against the mean potential, when the coupling is turned on. The spin–orbit shifts of GaSb are from r²SCAN in VASP.", "check_against_measurements": {"summary": "The valence offsets were compared with published measurements on 103 pairs, whatever face was measured, and the conduction offsets on 40, many of them derived from measured gaps. They were 0.91 and 0.93 eV off (root mean square). Half of the valence offsets were within 0.38 eV, but 19 missed by over 1 eV, and the worst by 3.9 eV. Sorted afterwards, those with a face that is said to be made neutral by a partly filled plane, or with a warning of a field, did no better than predicting no change, and those with a gap of over 6 eV were about 1.2 eV off. The work and the dipole are unchecked. About a fifth of the library was added after this comparison: most of its magnets, ordered alloys and semimetals, every crystal of over 24 atoms, and those with Pr, Nd or a noble gas.", "properties": {"valence offset": {"bar": "missed, with a mean error in a change of 0.92 eV, against a bar of 0.35 and 1.76 for predicting no change", "least_change_taken_as_resolved": "0.95 eV"}, "conduction offset": {"bar": "missed, with a mean error in a change of 0.70 eV, against a bar of 0.35 and 1.42 for predicting no change", "least_change_taken_as_resolved": "0.95 eV"}}}, "known_limit": "Our DFT code often warns that a k-mesh, which is shifted off Γ, lacks the crystal's symmetry. For 107 bulk crystals with that warning, the HSE06 gaps were within 0.1 eV of VASP's. Its effect on the slabs is untested.", "warnings": ["Nothing tests how far the two crystals would react in time, or whether this interface could be grown. Other faces, endings or oxygen contents can give very different values."], "caution": "Some of these results are doubtful; see the notes after them.", "substrate": {"formula": "GeTe", "space_group": "R3m", "lattice_lengths_A": [4.177, 4.177, 10.751], "face": "(11-20)", "cells_in_the_ending": 1, "outer_planes_before_relaxing": "GeTe, GeTe at 2.1 Å", "on_the_relaxed_bare_face": "each element's outermost atom lies at a depth of 0.0 Å for Te and 0.2 Å for Ge", "hse06_gap_eV": 0.6, "r2scan_rvv10_gap_without_spin_orbit_coupling_eV": 0.55, "spin_orbit_coupling_included": true, "bare_ionisation_energy_eV": 4.68, "bare_electron_affinity_eV": 4.08}, "film": {"formula": "GaSb", "space_group": "F-43m", "lattice_lengths_A": [6.11, 6.11, 6.11], "face": "(110)", "cells_in_the_ending": 1, "outer_planes_before_relaxing": "GaSb, GaSb at 2.2 Å", "on_the_relaxed_bare_face": "each element's outermost atom lies at a depth of 0.0 Å for Sb and 0.8 Å for Ga", "note": "The lattice lengths are the unstrained crystal's, and the bare levels the strained film's.", "hse06_gap_eV": 0.61, "r2scan_rvv10_gap_without_spin_orbit_coupling_eV": 0.49, "spin_orbit_coupling_included": true, "bare_ionisation_energy_eV": 4.53, "bare_electron_affinity_eV": 3.92}, "fit": "1 cell of GaSb(110) on 1 of GeTe(11-20), with [1-10] along [1-10-1], in 25.9 Å² and 44 atoms; the film is strained by +1.6% and −3.3% in the plane and +0.8% along its normal", "values": {"valence_offset_eV": -0.04, "conduction_offset_eV": -0.03, "work_of_separation_J_per_m2": 0.88, "shortest_distance_across_A": 2.72, "interface_dipole_eV": -0.19, "alignment": "between types I and II, as the two conduction edges are nearly level"}, "standard_errors": {}, "definitions": {"valence_offset_eV": "The film's valence edge less the substrate's.", "conduction_offset_eV": "The film's conduction edge less the substrate's.", "work_of_separation_J_per_m2": "The energy to part the interface into two relaxed slabs, with the film still strained.", "shortest_distance_across_A": "The shortest distance between an atom of the substrate and one of the film.", "interface_dipole_eV": "How far joining raises the film's levels against the substrate's, from where a common vacuum level puts them."}, "search": ["the learned potential PET-MAD, with D3's dispersion, relaxed 32 placings, and has a work of separation of 0.85 J/m² for this one", "GeTe ends, before relaxing and in one cell of its face, in GeTe, GeTe at 2.1 Å", "GaSb ends, before relaxing and in one cell of its face, in GaSb, GaSb at 2.2 Å"], "other_endings": [], "bonding": "shortest distance across 2.72 Å (Ga–Te, the film's atom first); contacts within 1.17 times their covalent radii and 0.7 Å of both atoms' shortest: Ga–Te 3.9 per nm² at 2.72 Å, Sb–Ge 3.9 per nm² at 2.84 Å", "structure": {"cell_A": [[4.32, 0.0, 0.0], [0.281, 6.002, 0.0], [0.0, 0.0, 60.48]], "symbols": "Ge Te Ge Te Ge Te Ge Te Ge Te Ge Te Ge Te Ge Te Ge Te Ge Te Ge Te Ga Sb Ga Sb Ga Sb Ga Sb Ga Sb Ga Sb Ga Sb Ga Sb Ga Sb Ga Sb Ga Sb", "substrate_atoms": 22, "positions_from_the_learned_potential_A": [[4.02, 0.07, 7.85], [4.1, 2.76, 7.58], [2.08, 2.94, 9.46], [2.08, 5.78, 9.65], [4.23, 0.08, 11.92], [4.14, 2.79, 11.85], [2.28, 2.99, 13.91], [2.13, 5.79, 13.91], [4.58, 5.99, 16.0], [4.15, 2.79, 16.0], [2.28, 2.99, 18.09], [2.13, 5.79, 18.09], [4.58, 5.99, 20.17], [4.15, 2.79, 20.17], [2.28, 2.99, 22.26], [2.13, 5.79, 22.26], [4.56, 5.99, 24.34], [4.15, 2.79, 24.38], [2.17, 2.97, 26.52], [2.11, 5.79, 26.45], [4.56, 5.99, 28.48], [4.18, 2.72, 28.52], [3.82, 4.22, 52.12], [1.68, 5.49, 52.9], [1.53, 0.73, 50.54], [3.72, 2.26, 50.4], [3.83, 3.77, 48.24], [1.7, 5.29, 48.28], [1.52, 0.76, 46.09], [3.71, 2.27, 46.09], [3.83, 3.76, 43.91], [1.7, 5.27, 43.91], [1.52, 0.76, 41.73], [3.71, 2.27, 41.73], [3.83, 3.76, 39.55], [1.7, 5.27, 39.55], [1.52, 0.76, 37.38], [3.71, 2.27, 37.38], [3.84, 3.77, 35.21], [1.7, 5.27, 35.19], [1.52, 0.76, 33.0], [3.7, 2.25, 33.06], [3.93, 3.84, 30.98], [1.77, 5.37, 30.77]], "relaxed_positions_A": [[4.02, 0.07, 7.85], [4.1, 2.76, 7.58], [2.08, 2.94, 9.46], [2.08, 5.78, 9.65], [4.23, 0.08, 11.92], [4.14, 2.79, 11.85], [2.28, 2.99, 13.91], [2.13, 5.79, 13.91], [4.58, 5.99, 16.0], [4.15, 2.79, 16.0], [2.28, 2.99, 18.09], [2.13, 5.79, 18.09], [4.58, 5.99, 20.17], [4.15, 2.79, 20.17], [2.28, 2.99, 22.26], [2.13, 5.79, 22.26], [4.56, 6.0, 24.32], [4.15, 2.79, 24.36], [2.2, 2.97, 26.49], [2.12, 5.79, 26.45], [4.54, 5.98, 28.44], [4.18, 2.73, 28.52], [3.83, 4.22, 52.11], [1.68, 5.49, 52.9], [1.54, 0.72, 50.53], [3.73, 2.25, 50.4], [3.84, 3.77, 48.24], [1.71, 5.29, 48.28], [1.53, 0.76, 46.08], [3.72, 2.27, 46.08], [3.83, 3.76, 43.9], [1.7, 5.27, 43.9], [1.53, 0.76, 41.73], [3.72, 2.27, 41.73], [3.83, 3.76, 39.55], [1.7, 5.27, 39.55], [1.53, 0.76, 37.37], [3.72, 2.27, 37.37], [3.84, 3.77, 35.2], [1.71, 5.27, 35.19], [1.52, 0.75, 33.0], [3.7, 2.25, 33.05], [3.91, 3.84, 30.98], [1.76, 5.38, 30.75]], "largest_force_eV_per_A": 0.018}, "notes_on_the_results": {"warnings": ["The comparison with measurements had no search of the whole zone, and took every spin–orbit shift from r²SCAN, so it doesn't test how the edges of GeTe are found here."]}, "run_times": ["structure search with the learned potential PET-MAD and D3 (44 atoms): 97 s on 16 vCPUs (AMD EPYC).", "r²SCAN+rVV10 potentials and edges of a bulk crystal in our DFT code, 2 runs (2 atoms): 4 to 11 s each on 16 vCPUs (AMD EPYC).", "HSE06 band edges of a bulk crystal in our DFT code, 2 runs (2 atoms): 8 to 11 s each on 16 vCPUs (AMD EPYC).", "r²SCAN+rVV10 relaxation of a slab in our DFT code, 3 runs (22 to 44 atoms): 18 to 107 s each on 16 vCPUs (AMD EPYC, Intel Xeon).", "r²SCAN+rVV10 single point of a slab in our DFT code, 3 runs (22 to 44 atoms): 14 to 45 s each on 16 vCPUs (AMD EPYC).", "HSE06 band edges of GeTe, at listed points and over the zone, in our DFT code (2 atoms): 11 s on 16 vCPUs (AMD EPYC).", "HSE06 band edges of GeTe over the zone, without and with spin–orbit coupling, each started from r²SCAN, in our DFT code (2 atoms): 110 s on 16 vCPUs (Intel Xeon).", "HSE06 band edges of GaSb, at listed points and over the zone, in our DFT code (2 atoms): 11 s on 16 vCPUs (AMD EPYC)."]}